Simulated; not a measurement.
{"material": "Pnma TiSi(210) on F-43m BAs(110)", "family": "metals on semiconductors and insulators", "design": {"substrate": "BAs", "film": "TiSi", "fit": 1}, "method": "One abrupt interface between two stoichiometric slabs in vacuum, at 0 K, with the film strained to the substrate. Indices are on the axes of each space group's standard setting. Each crystal was relaxed beforehand in r²SCAN+rVV10 in VASP. The learned potential PET-MAD ranked its faces and endings, and with D3 chose the arrangement, and but for magnetic metals and some other magnets set the film's thinning and inner displacements and each slab's far face, which DFT holds as they are. r²SCAN+rVV10 in our DFT code (PAW, 480 eV, dipole correction) relaxed up to 6 Å on each side of the interface, and the same atoms of each slab alone, for up to three pairs of endings. The values are those of the pair with the highest work of separation less the cost of its two cuts, which is the potential's less what the bare slabs gain in DFT. Band edges are those of the unstrained bulk crystals in HSE06, plus any spin–orbit shift from r²SCAN in VASP, lined up by the atoms' potentials in each slab's middle, and followed to the interface along any field there.", "check_against_measurements": {"summary": "The barriers were compared with published measurements on 249 pairs, whatever face was measured and with a pair's two barriers related by its measured gap, and were 0.45 eV off for electrons and 0.53 for holes (root mean square), with the largest misses on wide gaps. Their differences between two substrates under one metal beat predicting none, though for electrons only narrowly without the gaps of over 5 eV, but those between two metals on one substrate didn't: they were 0.44 eV off against 0.38, though 70% of those measured at 0.2 eV or more had the right sign. The works were compared with those of 62 pairs, mostly from liquid drops on ceramics or glass and then raised by 28% (the median by which the solid metals' calculated surface energies exceed their liquids' measured surface tensions), and were 0.76 J/m² too high on average, most of all on nitrides, SiC and diamond, and their differences were worse than predicting none (1.04 against 0.54 J/m²). The dipole is unchecked. Where two metals' barriers were calculated to differ by 0.65 eV or more, the measured difference was typically a third of that, so a ranking of metals is the calculation's, and may not hold in real contacts. The 25 electron barriers that were calculated at 0.6 eV or less, with 1.5 eV or more for holes, were 0.5 eV too low on average. About a fifth of the library was added after this comparison: most of its magnets, ordered alloys and semimetals, every crystal of over 24 atoms, and those with Pr, Nd or a noble gas. Eleven electron barriers with those metals, seven of them Cr's, were then 0.77 eV off, or 0.43 without Cr on BN, which was 2.2 eV too low. Three more were stopped unfinished.", "properties": {"electron barrier": {"bar": "missed, with an error in a change of substrate of 0.63 eV, against a bar of 0.40 and 1.31 for predicting no change", "least_change_taken_as_resolved": "0.65 eV"}, "hole barrier": {"bar": "missed, with an error in a change of substrate of 0.80 eV, against a bar of 0.40 and 1.71 for predicting no change", "least_change_taken_as_resolved": "0.8 eV"}}, "failed": {"a barrier's change between two metals on one substrate": "an error of 0.44 eV, against a bar of 0.40 and 0.38 for predicting no change", "work of separation": "an error in a change of 1.04 J/m², against a bar of 0.45 and 0.54 for predicting no change"}}, "known_limit": "Against measurements of liquid metals on crystals with a gap, this method's works of separation did worse than predicting no change. They are those of ideal, clean faces, and can be many times the measured ones, above all on diamond, SiC and nitrides. Our DFT code often warns that a k-mesh, which is shifted off Γ, lacks the crystal's symmetry. For 107 bulk crystals with that warning, the HSE06 gaps were within 0.1 eV of VASP's. Its effect on the slabs is untested.", "warnings": ["Nothing tests how far the two crystals would react in time, or whether this interface could be grown. Other faces, endings or oxygen contents can give very different values."], "caution": "Some of these results are doubtful; see the notes after them.", "substrate": {"formula": "BAs", "space_group": "F-43m", "lattice_lengths_A": [4.78, 4.78, 4.78], "face": "(110)", "cells_in_the_ending": 1, "outer_planes_before_relaxing": "BAs, BAs at 1.7 Å", "on_the_relaxed_bare_face": "each element's outermost atom lies at a depth of 0.0 Å for As and 0.5 Å for B", "hse06_gap_eV": 1.75, "r2scan_rvv10_gap_without_spin_orbit_coupling_eV": 1.34, "spin_orbit_coupling_included": true, "bare_ionisation_energy_eV": 5.45, "bare_electron_affinity_eV": 3.69}, "film": {"formula": "TiSi", "space_group": "Pnma", "lattice_lengths_A": [6.5, 3.627, 4.988], "face": "(210)", "cells_in_the_ending": 1, "outer_planes_before_relaxing": "Ti₂Si₂, Ti₂Si₂ at 0.7 Å, Ti₂Si₂ at 2.5 Å", "on_the_relaxed_bare_face": "each element's outermost atom lies at a depth of 0.0 Å for Si and 0.4 Å for Ti", "note": "The lattice lengths are the unstrained crystal's, and the bare levels the strained film's.", "bare_work_function_eV": 4.51}, "fit": "2 cells of TiSi(210) on 6 of BAs(110), with [1-20] along [001], in 97.0 Å² and 248 atoms; the film is strained by +1.7% and −1.8% in the plane and +0.0% along its normal", "values": {"electron_barrier_eV": 1.17, "hole_barrier_eV": 0.58, "work_of_separation_J_per_m2": 1.82, "shortest_distance_across_A": 2.1, "interface_dipole_eV": -0.35}, "standard_errors": {}, "definitions": {"electron_barrier_eV": "The substrate's conduction edge less the Fermi level.", "hole_barrier_eV": "The Fermi level less the substrate's valence edge.", "work_of_separation_J_per_m2": "The energy to part the interface into two relaxed slabs, with the film still strained.", "shortest_distance_across_A": "The shortest distance between an atom of the substrate and one of the film.", "interface_dipole_eV": "How far joining raises the film's levels against the substrate's, from where a common vacuum level puts them."}, "search": ["the learned potential PET-MAD, with D3's dispersion, relaxed 32 placings, and has a work of separation of 2.17 J/m² for this one", "BAs ends, before relaxing and in one cell of its face, in BAs, BAs at 1.7 Å", "TiSi ends, before relaxing and in one cell of its face, in Ti₂Si₂, Ti₂Si₂ at 0.7 Å, Ti₂Si₂ at 2.5 Å"], "other_endings": [], "bonding": "shortest distance across 2.10 Å (Si–B, the film's atom first); contacts within 1.17 times their covalent radii and 0.7 Å of both atoms' shortest: Si–B 2.1 per nm² at 2.10 Å, Ti–B 4.1 per nm² at 2.22–2.74 Å, Ti–As 10.3 per nm² at 2.41–2.87 Å", "structure": {"cell_A": [[0.0, 9.561, 0.0], [-10.141, 0.0, 0.0], [0.0, 0.0, 48.0]], "symbols": "B As B As B As B As B As B As B As B As B As B As B As B As B As B As B As B As B As B As B As B As B As B As B As B As B As B As B As B As B As B As B As B As B As B As B As B As B As B As B As B As B As B As B As B As B As B As B As B As B As B As B As B As B As B As B As B As B As B As B As B As B As B As B As B As B As B As B As B As B As B As B As B As B As B As B As B As B As B As B As B As B As B As B As B As Si Si Ti Ti Ti Ti Si Si Si Si Ti Ti Ti Ti Si Si Si Si Ti Ti Ti Ti Si Si Si Si Ti Ti Ti Ti Si Si Si Si Ti Ti Ti Ti Si Si Si Si Ti Ti Ti Ti Si Si Si Si Ti Ti Ti Ti Si Si Si Si Ti Ti Ti Ti Si Si Si Si Ti Ti Ti Ti Si Si Si Si Ti Ti Ti Ti Si Si", "substrate_atoms": 168, "positions_from_the_learned_potential_A": [[-5.07, 2.12, 7.31], [-6.76, 1.12, 6.78], [-6.76, 4.78, 8.6], [-5.07, 3.61, 8.62], [-5.07, 2.38, 10.32], [-6.76, 1.19, 10.31], [-6.76, 0.0, 12.0], [-5.07, 3.59, 12.0], [-5.07, 2.39, 13.69], [-6.76, 1.2, 13.69], [-6.76, 0.0, 15.38], [-5.07, 3.59, 15.38], [-5.07, 2.39, 17.07], [-6.76, 1.2, 17.07], [-6.76, 4.78, 18.76], [-5.07, 3.59, 18.76], [-5.07, 2.39, 20.45], [-6.76, 1.2, 20.45], [-6.76, 0.0, 22.14], [-5.07, 3.59, 22.14], [-5.07, 2.39, 23.83], [-6.76, 1.2, 23.83], [-6.76, 0.0, 25.51], [-5.06, 3.58, 25.52], [-5.09, 2.41, 27.23], [-6.77, 1.23, 27.19], [-6.74, 0.06, 28.87], [-5.08, 3.57, 28.97], [-5.07, 6.9, 7.31], [-6.76, 5.9, 6.78], [-6.76, 9.56, 8.6], [-5.07, 8.39, 8.62], [-5.07, 7.16, 10.32], [-6.76, 5.97, 10.31], [-6.76, 4.78, 12.0], [-5.07, 8.37, 12.0], [-5.07, 7.17, 13.69], [-6.76, 5.98, 13.69], [-6.76, 4.78, 15.38], [-5.07, 8.37, 15.38], [-5.07, 7.17, 17.07], [-6.76, 5.98, 17.07], [-6.76, 9.56, 18.76], [-5.07, 8.37, 18.76], [-5.07, 7.17, 20.45], [-6.76, 5.98, 20.45], [-6.76, 4.78, 22.14], [-5.07, 8.37, 22.14], [-5.07, 7.17, 23.83], [-6.76, 5.98, 23.83], [-6.75, 4.77, 25.52], [-5.08, 8.37, 25.52], [-5.05, 7.19, 27.23], [-6.76, 5.97, 27.21], [-6.94, 4.85, 28.92], [-5.07, 8.36, 28.97], [-1.69, 2.12, 7.31], [-3.38, 1.12, 6.78], [-3.38, 4.78, 8.6], [-1.69, 3.61, 8.62], [-1.69, 2.38, 10.32], [-3.38, 1.19, 10.31], [-3.38, 0.0, 12.0], [-1.69, 3.59, 12.0], [-1.69, 2.39, 13.69], [-3.38, 1.2, 13.69], [-3.38, 0.0, 15.38], [-1.69, 3.59, 15.38], [-1.69, 2.39, 17.07], [-3.38, 1.2, 17.07], [-3.38, 4.78, 18.76], [-1.69, 3.59, 18.76], [-1.69, 2.39, 20.45], [-3.38, 1.2, 20.45], [-3.38, 0.0, 22.14], [-1.69, 3.59, 22.14], [-1.69, 2.39, 23.83], [-3.38, 1.2, 23.83], [-3.39, 9.55, 25.52], [-1.69, 3.59, 25.47], [-1.68, 2.34, 27.09], [-3.38, 1.19, 27.21], [-3.2, 0.06, 28.92], [-1.76, 3.62, 28.6], [-1.69, 6.9, 7.31], [-3.38, 5.9, 6.78], [-3.38, 9.56, 8.6], [-1.69, 8.39, 8.62], [-1.69, 7.16, 10.32], [-3.38, 5.97, 10.31], [-3.38, 4.78, 12.0], [-1.69, 8.37, 12.0], [-1.69, 7.17, 13.69], [-3.38, 5.98, 13.69], [-3.38, 4.78, 15.38], [-1.69, 8.37, 15.38], [-1.69, 7.17, 17.07], [-3.38, 5.98, 17.07], [-3.38, 9.56, 18.76], [-1.69, 8.37, 18.76], [-1.69, 7.17, 20.45], [-3.38, 5.98, 20.45], [-3.38, 4.78, 22.14], [-1.69, 8.37, 22.14], [-1.69, 7.17, 23.83], [-3.38, 5.98, 23.83], [-3.38, 4.78, 25.51], [-1.69, 8.37, 25.5], [-1.68, 7.16, 27.16], [-3.38, 6.01, 27.19], [-3.4, 4.84, 28.87], [-1.54, 8.25, 28.89], [-8.45, 2.12, 7.31], [-0.0, 1.12, 6.78], [-0.0, 4.78, 8.6], [-8.45, 3.61, 8.62], [-8.45, 2.38, 10.32], [-10.14, 1.19, 10.31], [0.0, 0.0, 12.0], [-8.45, 3.59, 12.0], [-8.45, 2.39, 13.69], [0.0, 1.2, 13.69], [0.0, 0.0, 15.38], [-8.45, 3.59, 15.38], [-8.45, 2.39, 17.07], [0.0, 1.2, 17.07], [0.0, 4.78, 18.76], [-8.45, 3.59, 18.76], [-8.45, 2.39, 20.45], [0.0, 1.2, 20.45], [0.0, 0.0, 22.14], [-8.45, 3.59, 22.14], [-8.45, 2.39, 23.83], [0.0, 1.2, 23.83], [-0.0, 9.55, 25.53], [-8.45, 3.59, 25.51], [-8.46, 2.38, 27.16], [-10.12, 1.19, 27.24], [-10.04, 0.01, 29.0], [-8.6, 3.48, 28.89], [-8.45, 6.9, 7.31], [-0.0, 5.9, 6.78], [-0.0, 9.56, 8.6], [-8.45, 8.39, 8.62], [-8.45, 7.16, 10.32], [-10.14, 5.97, 10.31], [0.0, 4.78, 12.0], [-8.45, 8.37, 12.0], [-8.45, 7.17, 13.69], [0.0, 5.98, 13.69], [0.0, 4.78, 15.38], [-8.45, 8.37, 15.38], [-8.45, 7.17, 17.07], [0.0, 5.98, 17.07], [0.0, 9.56, 18.76], [-8.45, 8.37, 18.76], [-8.45, 7.17, 20.45], [0.0, 5.98, 20.45], [0.0, 4.78, 22.14], [-8.45, 8.37, 22.14], [-8.45, 7.17, 23.83], [0.0, 5.98, 23.83], [-10.14, 4.77, 25.53], [-8.45, 8.37, 25.47], [-8.45, 7.12, 27.09], [-0.02, 5.97, 27.24], [-0.1, 4.79, 29.0], [-8.38, 8.4, 28.6], [-5.6, 8.38, 41.22], [-4.55, 3.6, 41.22], [-4.42, 1.12, 40.76], [-5.73, 5.9, 40.76], [-8.23, 7.88, 40.37], [-6.98, 3.1, 40.37], [-7.01, 0.56, 40.52], [-8.21, 5.34, 40.52], [-5.68, 1.44, 38.64], [-4.47, 6.22, 38.64], [-4.46, 3.7, 38.54], [-5.68, 8.48, 38.54], [-8.26, 0.88, 38.05], [-6.96, 5.66, 38.05], [-7.1, 3.15, 37.87], [-8.11, 7.93, 37.87], [-5.62, 4.04, 36.25], [-4.52, 8.82, 36.25], [-4.45, 6.3, 36.09], [-5.7, 1.52, 36.1], [-8.24, 3.5, 35.63], [-6.98, 8.28, 35.63], [-7.07, 5.76, 35.47], [-8.16, 0.98, 35.47], [-5.59, 6.63, 33.83], [-4.56, 1.85, 33.83], [-4.41, 8.89, 33.74], [-5.74, 4.11, 33.74], [-8.21, 6.1, 33.15], [-7.01, 1.34, 33.2], [-7.04, 8.36, 33.13], [-8.2, 3.58, 33.07], [-5.62, 9.37, 31.55], [-4.53, 4.59, 31.55], [-4.53, 2.1, 31.3], [-5.62, 6.88, 31.3], [-8.26, 8.75, 30.95], [-6.93, 3.89, 30.92], [-6.99, 1.37, 30.48], [-7.98, 6.25, 30.53], [-0.52, 8.38, 41.22], [-9.62, 3.6, 41.22], [-9.49, 1.12, 40.76], [-0.66, 5.9, 40.76], [-3.16, 7.88, 40.37], [-1.91, 3.1, 40.37], [-1.94, 0.56, 40.52], [-3.14, 5.34, 40.52], [-0.61, 1.44, 38.64], [-9.54, 6.22, 38.64], [-9.53, 3.7, 38.54], [-0.61, 8.48, 38.54], [-3.19, 0.88, 38.05], [-1.89, 5.66, 38.05], [-2.03, 3.15, 37.87], [-3.04, 7.93, 37.87], [-0.55, 4.04, 36.25], [-9.59, 8.82, 36.25], [-9.52, 6.3, 36.09], [-0.63, 1.52, 36.1], [-3.17, 3.5, 35.63], [-1.91, 8.28, 35.63], [-1.98, 5.76, 35.47], [-3.07, 0.98, 35.47], [-0.51, 6.65, 33.79], [-9.63, 1.87, 33.79], [-9.52, 8.93, 33.65], [-0.63, 4.15, 33.66], [-3.13, 6.12, 33.2], [-1.94, 1.32, 33.15], [-1.95, 8.36, 33.07], [-3.11, 3.58, 33.13], [-0.6, 9.34, 31.28], [-9.55, 4.56, 31.28], [-9.48, 2.0, 31.18], [-0.67, 6.77, 31.17], [-3.22, 8.68, 30.92], [-1.89, 3.97, 30.95], [-2.17, 1.47, 30.52], [-3.16, 6.15, 30.48]], "relaxed_positions_A": [[-5.07, 2.12, 7.31], [-6.76, 1.12, 6.78], [-6.76, 4.78, 8.6], [-5.07, 3.61, 8.62], [-5.07, 2.38, 10.32], [-6.76, 1.19, 10.31], [-6.76, 0.0, 12.0], [-5.07, 3.59, 12.0], [-5.07, 2.39, 13.69], [-6.76, 1.2, 13.69], [-6.76, 0.0, 15.38], [-5.07, 3.59, 15.38], [-5.07, 2.39, 17.07], [-6.76, 1.2, 17.07], [-6.76, 4.78, 18.76], [-5.07, 3.59, 18.76], [-5.07, 2.39, 20.45], [-6.76, 1.2, 20.45], [-6.76, 0.0, 22.14], [-5.07, 3.59, 22.14], [-5.07, 2.39, 23.83], [-6.76, 1.2, 23.83], [-6.76, 0.01, 25.52], [-5.06, 3.58, 25.53], [-5.08, 2.41, 27.25], [-6.76, 1.23, 27.2], [-6.75, 0.07, 28.9], [-5.05, 3.58, 29.0], [-5.07, 6.9, 7.31], [-6.76, 5.9, 6.78], [-6.76, 9.56, 8.6], [-5.07, 8.39, 8.62], [-5.07, 7.16, 10.32], [-6.76, 5.97, 10.31], [-6.76, 4.78, 12.0], [-5.07, 8.37, 12.0], [-5.07, 7.17, 13.69], [-6.76, 5.98, 13.69], [-6.76, 4.78, 15.38], [-5.07, 8.37, 15.38], [-5.07, 7.17, 17.07], [-6.76, 5.98, 17.07], [-6.76, 9.56, 18.76], [-5.07, 8.37, 18.76], [-5.07, 7.17, 20.45], [-6.76, 5.98, 20.45], [-6.76, 4.78, 22.14], [-5.07, 8.37, 22.14], [-5.07, 7.17, 23.83], [-6.76, 5.98, 23.83], [-6.75, 4.77, 25.53], [-5.08, 8.36, 25.53], [-5.06, 7.19, 27.25], [-6.76, 5.97, 27.23], [-6.94, 4.85, 28.95], [-5.09, 8.36, 29.0], [-1.69, 2.12, 7.31], [-3.38, 1.12, 6.78], [-3.38, 4.78, 8.6], [-1.69, 3.61, 8.62], [-1.69, 2.38, 10.32], [-3.38, 1.19, 10.31], [-3.38, 0.0, 12.0], [-1.69, 3.59, 12.0], [-1.69, 2.39, 13.69], [-3.38, 1.2, 13.69], [-3.38, 0.0, 15.38], [-1.69, 3.59, 15.38], [-1.69, 2.39, 17.07], [-3.38, 1.2, 17.07], [-3.38, 4.78, 18.76], [-1.69, 3.59, 18.76], [-1.69, 2.39, 20.45], [-3.38, 1.2, 20.45], [-3.38, 0.0, 22.14], [-1.69, 3.59, 22.14], [-1.69, 2.39, 23.83], [-3.38, 1.2, 23.83], [-3.39, 9.55, 25.53], [-1.69, 3.59, 25.48], [-1.69, 2.35, 27.1], [-3.38, 1.19, 27.23], [-3.2, 0.07, 28.95], [-1.74, 3.63, 28.64], [-1.69, 6.9, 7.31], [-3.38, 5.9, 6.78], [-3.38, 9.56, 8.6], [-1.69, 8.39, 8.62], [-1.69, 7.16, 10.32], [-3.38, 5.97, 10.31], [-3.38, 4.78, 12.0], [-1.69, 8.37, 12.0], [-1.69, 7.17, 13.69], [-3.38, 5.98, 13.69], [-3.38, 4.78, 15.38], [-1.69, 8.37, 15.38], [-1.69, 7.17, 17.07], [-3.38, 5.98, 17.07], [-3.38, 9.56, 18.76], [-1.69, 8.37, 18.76], [-1.69, 7.17, 20.45], [-3.38, 5.98, 20.45], [-3.38, 4.78, 22.14], [-1.69, 8.37, 22.14], [-1.69, 7.17, 23.83], [-3.38, 5.98, 23.83], [-3.38, 4.79, 25.52], [-1.69, 8.37, 25.51], [-1.68, 7.17, 27.17], [-3.38, 6.01, 27.2], [-3.39, 4.85, 28.9], [-1.52, 8.26, 28.92], [-8.45, 2.12, 7.31], [-0.0, 1.12, 6.78], [-0.0, 4.78, 8.6], [-8.45, 3.61, 8.62], [-8.45, 2.38, 10.32], [-10.14, 1.19, 10.31], [0.0, 0.0, 12.0], [-8.45, 3.59, 12.0], [-8.45, 2.39, 13.69], [0.0, 1.2, 13.69], [0.0, 0.0, 15.38], [-8.45, 3.59, 15.38], [-8.45, 2.39, 17.07], [0.0, 1.2, 17.07], [0.0, 4.78, 18.76], [-8.45, 3.59, 18.76], [-8.45, 2.39, 20.45], [0.0, 1.2, 20.45], [0.0, 0.0, 22.14], [-8.45, 3.59, 22.14], [-8.45, 2.39, 23.83], [0.0, 1.2, 23.83], [-0.0, 9.56, 25.52], [-8.45, 3.59, 25.51], [-8.46, 2.38, 27.17], [-10.12, 1.19, 27.22], [-10.05, 0.02, 28.94], [-8.62, 3.48, 28.92], [-8.45, 6.9, 7.31], [-0.0, 5.9, 6.78], [-0.0, 9.56, 8.6], [-8.45, 8.39, 8.62], [-8.45, 7.16, 10.32], [-10.14, 5.97, 10.31], [0.0, 4.78, 12.0], [-8.45, 8.37, 12.0], [-8.45, 7.17, 13.69], [0.0, 5.98, 13.69], [0.0, 4.78, 15.38], [-8.45, 8.37, 15.38], [-8.45, 7.17, 17.07], [0.0, 5.98, 17.07], [0.0, 9.56, 18.76], [-8.45, 8.37, 18.76], [-8.45, 7.17, 20.45], [0.0, 5.98, 20.45], [0.0, 4.78, 22.14], [-8.45, 8.37, 22.14], [-8.45, 7.17, 23.83], [0.0, 5.98, 23.83], [-10.14, 4.77, 25.52], [-8.45, 8.37, 25.48], [-8.45, 7.13, 27.1], [-0.02, 5.97, 27.22], [-0.09, 4.8, 28.94], [-8.4, 8.41, 28.64], [-5.59, 8.31, 41.29], [-4.55, 3.53, 41.29], [-4.42, 1.06, 40.83], [-5.73, 5.84, 40.83], [-8.23, 7.82, 40.44], [-6.98, 3.04, 40.44], [-7.01, 0.5, 40.59], [-8.2, 5.28, 40.59], [-5.68, 1.38, 38.71], [-4.47, 6.16, 38.71], [-4.46, 3.64, 38.61], [-5.68, 8.42, 38.61], [-8.26, 0.82, 38.12], [-6.96, 5.6, 38.12], [-7.1, 3.09, 37.94], [-8.11, 7.87, 37.94], [-5.62, 3.98, 36.32], [-4.52, 8.76, 36.32], [-4.45, 6.24, 36.16], [-5.7, 1.45, 36.17], [-8.24, 3.44, 35.7], [-6.98, 8.22, 35.7], [-7.07, 5.7, 35.54], [-8.16, 0.92, 35.53], [-5.6, 6.61, 33.9], [-4.54, 1.83, 33.9], [-4.4, 8.86, 33.8], [-5.75, 4.08, 33.8], [-8.22, 6.11, 33.22], [-7.0, 1.34, 33.27], [-7.02, 8.35, 33.19], [-8.19, 3.59, 33.14], [-5.61, 9.37, 31.62], [-4.54, 4.59, 31.62], [-4.51, 2.1, 31.34], [-5.64, 6.88, 31.34], [-8.24, 8.75, 31.02], [-6.93, 3.92, 30.96], [-6.98, 1.37, 30.53], [-8.01, 6.26, 30.56], [-0.52, 8.31, 41.29], [-9.62, 3.53, 41.29], [-9.49, 1.06, 40.83], [-0.65, 5.84, 40.83], [-3.16, 7.82, 40.44], [-1.91, 3.04, 40.44], [-1.94, 0.5, 40.59], [-3.13, 5.28, 40.59], [-0.61, 1.38, 38.71], [-9.54, 6.16, 38.71], [-9.53, 3.64, 38.61], [-0.61, 8.42, 38.61], [-3.19, 0.82, 38.12], [-1.89, 5.6, 38.12], [-2.03, 3.09, 37.94], [-3.04, 7.87, 37.94], [-0.55, 3.98, 36.32], [-9.59, 8.76, 36.32], [-9.52, 6.24, 36.16], [-0.63, 1.45, 36.17], [-3.17, 3.44, 35.7], [-1.91, 8.22, 35.7], [-1.99, 5.7, 35.53], [-3.07, 0.92, 35.54], [-0.53, 6.64, 33.85], [-9.62, 1.86, 33.85], [-9.51, 8.91, 33.71], [-0.64, 4.13, 33.71], [-3.14, 6.12, 33.27], [-1.93, 1.33, 33.22], [-1.95, 8.37, 33.14], [-3.12, 3.57, 33.19], [-0.6, 9.35, 31.36], [-9.55, 4.57, 31.36], [-9.46, 2.0, 31.22], [-0.69, 6.78, 31.22], [-3.21, 8.7, 30.96], [-1.9, 3.97, 31.02], [-2.13, 1.48, 30.56], [-3.17, 6.15, 30.53]], "largest_force_eV_per_A": 0.016}, "notes_on_the_results": {"warnings": ["Alone, the slab of BAs has states deep in its gap, as a face that isn't fully reconstructed does. Its bare levels, the dipole and the work may therefore be far from a real surface's, and so may the line-up where the crystals hardly bond."]}, "run_times": ["structure search with the learned potential PET-MAD and D3 (248 atoms): 408 s on 16 vCPUs (Intel Xeon).", "r²SCAN+rVV10 potentials and edges of a bulk crystal in our DFT code (2 atoms): 4 s on 16 vCPUs (AMD EPYC).", "HSE06 band edges of a bulk crystal in our DFT code (2 atoms): 8 s on 16 vCPUs (Intel Xeon).", "r²SCAN+rVV10 relaxation of a slab in our DFT code, 3 runs (80 to 248 atoms): 80 to 925 s each on 16 vCPUs (Intel Xeon).", "r²SCAN+rVV10 single point of a slab in our DFT code (248 atoms): 491 s on 60 vCPUs (Intel Xeon).", "r²SCAN+rVV10 single point of a slab in our DFT code, 2 runs (80 to 168 atoms): 103 to 289 s each on 16 vCPUs (Intel Xeon)."]}